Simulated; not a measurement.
{"formula": "La2Ru7B8", "space_group": "P4_2/m", "property": "plasma frequency and Fermi velocity", "method": {"name": "r²SCAN", "program": "The DFT code and BoltzTraP2 26.3.1", "known_error": "In our tests on 28 metals, its plasma frequencies missed the measured ones by 13% in the median and were mostly too high, most of all in the magnets Fe and FeSn, at 1.7 and 2.6 times the measured."}, "notes": ["BoltzTraP2 interpolated the bands from 204 irreducible k-points. The sums over the Fermi surface are at 300 K, without spin–orbit coupling. The plasma frequency is Drude's, unscreened. All electrons are taken to have one mean free path λ, which isn't calculated. Correlations that make electrons heavier are left out."], "values": {"plasma_frequency_eV": 1.49, "rms_fermi_velocity_1e5_m_per_s": 3.08, "resistivity_times_mean_free_path_1e-16_ohm_m2": 83.4, "lowest_plasma_frequency_eV": 0.83, "highest_plasma_frequency_eV": 2.31, "resistivity_times_mean_free_path_along_best_axis_1e-16_ohm_m2": 41.5, "resistivity_times_mean_free_path_along_worst_axis_1e-16_ohm_m2": 168}, "structure": {"cell": {"a": 6.457, "c": 10.087}, "sites": [["La", "4j", 0.1218, 0.2669, 0], ["Ru", "2e", 0, 0, 0.25], ["Ru", "4j", 0.3983, 0.7158, 0], ["Ru", "8k", 0.205, 0.5998, 0.2528], ["B", "4h", 0.5, 0.5, 0.1581], ["B", "4i", 0, 0.5, 0.4108], ["B", "8k", 0.1039, 0.2765, 0.3285]], "relaxed_in": "r²SCAN", "starting_structure": "a guess, made by putting other elements into another crystal's structure, and relaxing or resizing it with learned potentials"}, "ground_state": {"method": "r²SCAN", "program": "dft", "energy_above_hull_meV_per_atom": 0, "magnetic_order": "none"}, "notes_on_the_results": {"notes": ["The plasma frequency is 0.83 eV in the ab plane and 2.31 along c, with a root mean square of 1.49. On their own k-mesh, these sums have 0.11 states per eV and atom at the Fermi level.", "The resistivity times λ is 168 × 10⁻¹⁶ Ω m² in the ab plane and 41.5 along c, with a harmonic mean of 83.4."]}, "run_times": {"this_property": ["r²SCAN single point with band energies, 5 runs (34 atoms, 100 k-points): from 13 s (bands at 35 k-points) to 70 s (bands at 320 k-points) on 16 vCPUs, summing to 3.7 min.", "BoltzTraP2, band interpolation and Boltzmann transport, 3 runs (34 atoms, 7 bands): from 3 s (35 irreducible k-points) to 3 s (204 irreducible k-points) on 4 vCPUs (AMD EPYC), summing to 9 s.", "Together these used 60 vCPU-minutes."]}}